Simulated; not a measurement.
{"material": "R-3m MgAl₂Se₄(0001) on Pnma SrY₂O₄(001)", "family": "junctions of semiconductors and insulators", "design": {"substrate": "SrY2O4", "film": "MgAl2Se4", "fit": 1}, "method": "One abrupt interface between two stoichiometric slabs in vacuum, at 0 K, with the film strained to the substrate. Indices are on the axes of each space group's standard setting. Each crystal was relaxed beforehand in r²SCAN+rVV10 in VASP. The learned potential PET-MAD ranked its faces and endings, and with D3 chose the arrangement, and but for magnetic metals and some other magnets set the film's thinning and inner displacements and each slab's far face, which DFT holds as they are. r²SCAN+rVV10 in our DFT code (PAW, 480 eV, dipole correction) relaxed up to 6 Å on each side of the interface, and the same atoms of each slab alone, for up to three pairs of endings. The values are those of the pair with the highest work of separation less the cost of its two cuts, which is the potential's less what the bare slabs gain in DFT. Band edges are those of the unstrained bulk crystals in HSE06, plus any spin–orbit shift from r²SCAN in VASP, lined up by the atoms' potentials in each slab's middle, and followed to the interface along any field there.", "check_against_measurements": {"summary": "The valence offsets were compared with published measurements on 103 pairs, whatever face was measured, and the conduction offsets on 40, many of them derived from measured gaps. They were 0.91 and 0.93 eV off (root mean square). Half of the valence offsets were within 0.38 eV, but 19 missed by over 1 eV, and the worst by 3.9 eV. Sorted afterwards, those with a face that is said to be made neutral by a partly filled plane, or with a warning of a field, did no better than predicting no change, and those with a gap of over 6 eV were about 1.2 eV off. The work and the dipole are unchecked. About a fifth of the library was added after this comparison: most of its magnets, ordered alloys and semimetals, every crystal of over 24 atoms, and those with Pr, Nd or a noble gas.", "properties": {"valence offset": {"bar": "missed, with a mean error in a change of 0.92 eV, against a bar of 0.35 and 1.76 for predicting no change", "least_change_taken_as_resolved": "0.95 eV"}, "conduction offset": {"bar": "missed, with a mean error in a change of 0.70 eV, against a bar of 0.35 and 1.42 for predicting no change", "least_change_taken_as_resolved": "0.95 eV"}}}, "known_limit": "Our DFT code often warns that a k-mesh, which is shifted off Γ, lacks the crystal's symmetry. For 107 bulk crystals with that warning, the HSE06 gaps were within 0.1 eV of VASP's. Its effect on the slabs is untested.", "warnings": ["Only those faces of SrY₂O₄ that have small cells were tried, so it may have one of lower energy.", "Nothing tests how far the two crystals would react in time, or whether this interface could be grown. Other faces, endings or oxygen contents can give very different values."], "substrate": {"formula": "SrY2O4", "space_group": "Pnma", "lattice_lengths_A": [10.03, 3.404, 11.889], "face": "(001)", "cells_in_the_ending": 1, "outer_planes_before_relaxing": "O, O at 0.5 Å, Sr at 0.8 Å, Y₂ at 1.3 Å", "on_the_relaxed_bare_face": "each element's outermost atom lies at a depth of 0.0 Å for O, 0.8 Å for Sr and 0.9 Å for Y", "hse06_gap_eV": 5.3, "r2scan_rvv10_gap_without_spin_orbit_coupling_eV": 4.25, "spin_orbit_coupling_included": true, "bare_ionisation_energy_eV": 6.36, "bare_electron_affinity_eV": 1.06}, "film": {"formula": "MgAl2Se4", "space_group": "R-3m", "lattice_lengths_A": [3.874, 3.874, 38.571], "face": "(0001)", "cells_in_the_ending": 1, "outer_planes_before_relaxing": "Se, Al at 1.1 Å", "on_the_relaxed_bare_face": "each element's outermost atom lies at a depth of 0.0 Å for Se, 1.0 Å for Al and 4.7 Å for Mg", "note": "The lattice lengths are the unstrained crystal's, and the bare levels the strained film's.", "hse06_gap_eV": 1.96, "r2scan_rvv10_gap_without_spin_orbit_coupling_eV": 1.75, "spin_orbit_coupling_included": true, "bare_ionisation_energy_eV": 5.48, "bare_electron_affinity_eV": 3.52}, "fit": "5 cells of MgAl₂Se₄(0001) on 2 of SrY₂O₄(001), with [10-10] along [010], in 68.3 Å² and 182 atoms; the film is strained by +3.6% and +1.5% in the plane and −1.2% along its normal", "values": {"valence_offset_eV": 0.92, "conduction_offset_eV": -2.42, "work_of_separation_J_per_m2": 0.35, "shortest_distance_across_A": 3.09, "interface_dipole_eV": 0.04, "alignment": "straddling (type I), with the lower conduction edge in MgAl₂Se₄ and the higher valence edge in MgAl₂Se₄"}, "standard_errors": {}, "definitions": {"valence_offset_eV": "The film's valence edge less the substrate's.", "conduction_offset_eV": "The film's conduction edge less the substrate's.", "work_of_separation_J_per_m2": "The energy to part the interface into two relaxed slabs, with the film still strained.", "shortest_distance_across_A": "The shortest distance between an atom of the substrate and one of the film.", "interface_dipole_eV": "How far joining raises the film's levels against the substrate's, from where a common vacuum level puts them."}, "search": ["the learned potential PET-MAD, with D3's dispersion, relaxed 32 placings, and has a work of separation of 0.47 J/m² for this one", "SrY₂O₄ ends, before relaxing and in one cell of its face, in O, O at 0.5 Å, Sr at 0.8 Å, Y₂ at 1.3 Å", "MgAl₂Se₄ ends, before relaxing and in one cell of its face, in Se, Al at 1.1 Å"], "other_endings": [], "bonding": "shortest distance across 3.09 Å (Se–O, the film's atom first); contacts within 1.17 times their covalent radii and 0.7 Å of both atoms' shortest: Se–Y 1.5 per nm² at 3.45 Å, Se–Sr 1.5 per nm² at 3.62 Å", "structure": {"cell_A": [[-6.808, 0.0, 0.0], [-3.404, -10.03, 0.0], [0.0, 0.0, 60.48]], "symbols": "O O Sr Y Y O O O O Y Y Sr O O O O Sr Y Y O O O O Y Y Sr O O O O Sr Y Y O O O O Y Y Sr O O O O Sr Y Y O O O O Y Y Sr O O O O Sr Y Y O O O O Y Y Sr O O O O Sr Y Y O O O O Y Y Sr O O O O Sr Y Y O O O O Y Y Sr O O O O Sr Y Y O O O O Y Y Sr O O Se Al Se Mg Se Al Se Se Al Se Mg Se Al Se Se Al Se Mg Se Al Se Se Al Se Mg Se Al Se Se Al Se Mg Se Al Se Se Al Se Mg Se Al Se Se Al Se Mg Se Al Se Se Al Se Mg Se Al Se Se Al Se Mg Se Al Se Se Al Se Mg Se Al Se", "substrate_atoms": 112, "positions_from_the_learned_potential_A": [[-2.55, -0.32, 6.7], [-4.25, -7.22, 7.28], [-5.96, -2.51, 7.45], [-5.96, -6.04, 7.84], [-4.25, -9.41, 7.63], [-4.26, -4.36, 7.93], [-4.26, -1.49, 8.96], [-5.96, -8.84, 9.32], [-5.96, -5.77, 9.98], [-5.96, -0.79, 10.39], [-4.26, -4.23, 10.38], [-4.26, -7.63, 10.77], [-5.96, -2.95, 11.18], [-4.25, -0.15, 11.62], [-4.25, -5.16, 12.42], [-5.96, -7.91, 12.91], [-4.25, -2.53, 13.21], [-4.25, -9.25, 13.67], [-5.96, -5.79, 13.68], [-5.96, -0.75, 14.07], [-5.96, -3.75, 14.76], [-4.25, -6.28, 15.23], [-4.25, -9.28, 15.92], [-4.25, -4.24, 16.31], [-5.96, -0.78, 16.32], [-5.96, -7.5, 16.78], [-4.25, -2.12, 17.08], [-5.96, -4.87, 17.57], [-5.96, -9.88, 18.37], [-4.25, -7.14, 18.85], [-5.96, -2.48, 19.16], [-5.96, -5.79, 19.61], [-4.25, -9.26, 19.62], [-4.25, -4.26, 20.02], [-4.25, -1.27, 20.71], [-5.96, -8.76, 21.17], [-5.96, -5.77, 21.86], [-5.96, -0.77, 22.25], [-4.25, -4.24, 22.27], [-4.25, -7.55, 22.72], [-5.96, -2.89, 23.03], [-4.25, -0.15, 23.51], [-4.26, -5.24, 24.23], [-5.95, -7.97, 24.74], [-4.26, -2.58, 25.13], [-4.25, -9.22, 25.56], [-5.95, -5.82, 25.5], [-5.95, -0.73, 25.96], [-5.94, -3.85, 26.53], [-4.25, -6.48, 26.98], [-4.25, -9.32, 27.98], [-4.26, -4.32, 28.23], [-5.95, -0.91, 28.12], [-5.95, -7.46, 28.54], [-4.25, -2.15, 28.61], [-5.97, -5.22, 29.21], [-5.96, -0.32, 6.7], [-7.66, -7.22, 7.28], [-2.55, -2.51, 7.45], [-2.55, -6.04, 7.84], [-7.66, -9.41, 7.63], [-7.66, -4.36, 7.93], [-0.85, -1.49, 8.96], [-9.36, -8.84, 9.32], [-2.55, -5.77, 9.98], [-2.55, -0.79, 10.39], [-7.66, -4.23, 10.38], [-7.66, -7.63, 10.77], [-2.55, -2.95, 11.18], [-0.85, -0.15, 11.62], [-7.66, -5.16, 12.42], [-9.36, -7.91, 12.91], [-7.66, -2.53, 13.21], [-7.66, -9.25, 13.67], [-2.55, -5.79, 13.68], [-2.55, -0.75, 14.07], [-2.55, -3.75, 14.76], [-7.66, -6.28, 15.23], [-7.66, -9.28, 15.92], [-7.66, -4.24, 16.31], [-2.55, -0.78, 16.32], [-2.55, -7.5, 16.78], [-0.85, -2.12, 17.08], [-2.55, -4.87, 17.57], [-9.36, -9.88, 18.37], [-7.66, -7.14, 18.85], [-2.55, -2.48, 19.16], [-2.55, -5.79, 19.61], [-7.66, -9.26, 19.62], [-7.66, -4.26, 20.02], [-0.85, -1.27, 20.71], [-9.36, -8.76, 21.17], [-2.55, -5.77, 21.86], [-2.55, -0.77, 22.25], [-7.66, -4.24, 22.27], [-7.66, -7.55, 22.72], [-2.55, -2.89, 23.03], [-0.85, -0.15, 23.51], [-7.66, -5.23, 24.24], [-9.36, -7.97, 24.74], [-7.66, -2.57, 25.18], [-7.66, -9.22, 25.56], [-2.56, -5.82, 25.5], [-2.56, -0.73, 25.96], [-2.58, -3.84, 26.53], [-7.66, -6.45, 26.98], [-7.65, -9.29, 27.94], [-7.66, -4.36, 28.17], [-2.55, -0.92, 28.11], [-2.56, -7.45, 28.55], [-0.84, -2.18, 28.41], [-2.56, -5.2, 29.2], [-5.63, -6.08, 53.78], [-6.75, -4.07, 52.76], [-6.69, -4.06, 50.48], [-5.57, -6.07, 49.07], [-7.85, -6.07, 47.67], [-4.42, -4.06, 45.38], [-5.54, -6.07, 44.37], [-7.86, -6.07, 41.07], [-5.58, -6.07, 40.06], [-5.55, -6.07, 37.77], [-4.43, -4.06, 36.37], [-6.72, -4.07, 34.92], [-6.61, -4.09, 32.62], [-4.34, -4.04, 31.64], [-9.03, -8.09, 53.78], [-3.35, -6.08, 52.76], [-3.28, -6.07, 50.48], [-8.97, -8.08, 49.07], [-4.45, -8.08, 47.67], [-7.82, -6.07, 45.38], [-8.95, -8.07, 44.37], [-4.46, -8.07, 41.07], [-8.98, -8.07, 40.06], [-8.96, -8.08, 37.77], [-7.84, -6.07, 36.37], [-3.32, -6.08, 34.94], [-3.22, -6.02, 32.65], [-7.76, -6.14, 31.65], [-5.63, -2.07, 53.78], [-6.75, -0.06, 52.76], [-6.69, -0.05, 50.48], [-5.57, -2.06, 49.07], [-1.05, -2.06, 47.67], [-4.42, -0.05, 45.38], [-5.54, -2.05, 44.37], [-1.05, -2.06, 41.07], [-5.58, -2.05, 40.06], [-5.55, -2.06, 37.77], [-4.43, -0.05, 36.37], [-6.71, -0.04, 34.95], [-6.66, -0.09, 32.67], [-4.37, -0.05, 31.64], [-2.22, -0.06, 53.78], [-6.75, -8.09, 52.76], [-6.69, -8.08, 50.48], [-2.16, -0.05, 49.07], [-4.45, -0.05, 47.67], [-4.42, -8.07, 45.38], [-2.14, -0.05, 44.37], [-4.46, -0.05, 41.07], [-2.18, -0.05, 40.06], [-2.15, -0.05, 37.77], [-4.43, -8.08, 36.37], [-6.7, -8.09, 34.98], [-6.68, -8.06, 32.71], [-4.38, -8.07, 31.64], [-2.22, -4.07, 53.78], [-3.35, -2.07, 52.76], [-3.28, -2.06, 50.48], [-2.16, -4.06, 49.07], [-4.45, -4.06, 47.67], [-1.02, -2.06, 45.38], [-2.14, -4.06, 44.37], [-4.46, -4.06, 41.07], [-2.18, -4.06, 40.06], [-2.15, -4.06, 37.77], [-1.03, -2.06, 36.37], [-3.31, -2.04, 34.96], [-3.23, -2.1, 32.68], [-0.97, -2.06, 31.65]], "relaxed_positions_A": [[-2.55, -0.32, 6.7], [-4.25, -7.22, 7.28], [-5.96, -2.51, 7.45], [-5.96, -6.04, 7.84], [-4.25, -9.41, 7.63], [-4.26, -4.36, 7.93], [-4.26, -1.49, 8.96], [-5.96, -8.84, 9.32], [-5.96, -5.77, 9.98], [-5.96, -0.79, 10.39], [-4.26, -4.23, 10.38], [-4.26, -7.63, 10.77], [-5.96, -2.95, 11.18], [-4.25, -0.15, 11.62], [-4.25, -5.16, 12.42], [-5.96, -7.91, 12.91], [-4.25, -2.53, 13.21], [-4.25, -9.25, 13.67], [-5.96, -5.79, 13.68], [-5.96, -0.75, 14.07], [-5.96, -3.75, 14.76], [-4.25, -6.28, 15.23], [-4.25, -9.28, 15.92], [-4.25, -4.24, 16.31], [-5.96, -0.78, 16.32], [-5.96, -7.5, 16.78], [-4.25, -2.12, 17.08], [-5.96, -4.87, 17.57], [-5.96, -9.88, 18.37], [-4.25, -7.14, 18.85], [-5.96, -2.48, 19.16], [-5.96, -5.79, 19.61], [-4.25, -9.26, 19.62], [-4.25, -4.26, 20.02], [-4.25, -1.27, 20.71], [-5.96, -8.76, 21.17], [-5.96, -5.77, 21.86], [-5.96, -0.77, 22.25], [-4.25, -4.24, 22.27], [-4.25, -7.55, 22.72], [-5.96, -2.89, 23.03], [-4.25, -0.15, 23.51], [-4.26, -5.22, 24.26], [-5.95, -7.96, 24.78], [-4.26, -2.58, 25.11], [-4.25, -9.24, 25.55], [-5.96, -5.8, 25.51], [-5.95, -0.75, 25.96], [-5.94, -3.83, 26.57], [-4.26, -6.44, 27.0], [-4.25, -9.33, 27.98], [-4.27, -4.32, 28.24], [-5.95, -0.93, 28.1], [-5.95, -7.46, 28.51], [-4.25, -2.15, 28.65], [-5.98, -5.22, 29.24], [-5.96, -0.32, 6.7], [-7.66, -7.22, 7.28], [-2.55, -2.51, 7.45], [-2.55, -6.04, 7.84], [-7.66, -9.41, 7.63], [-7.66, -4.36, 7.93], [-0.85, -1.49, 8.96], [-9.36, -8.84, 9.32], [-2.55, -5.77, 9.98], [-2.55, -0.79, 10.39], [-7.66, -4.23, 10.38], [-7.66, -7.63, 10.77], [-2.55, -2.95, 11.18], [-0.85, -0.15, 11.62], [-7.66, -5.16, 12.42], [-9.36, -7.91, 12.91], [-7.66, -2.53, 13.21], [-7.66, -9.25, 13.67], [-2.55, -5.79, 13.68], [-2.55, -0.75, 14.07], [-2.55, -3.75, 14.76], [-7.66, -6.28, 15.23], [-7.66, -9.28, 15.92], [-7.66, -4.24, 16.31], [-2.55, -0.78, 16.32], [-2.55, -7.5, 16.78], [-0.85, -2.12, 17.08], [-2.55, -4.87, 17.57], [-9.36, -9.88, 18.37], [-7.66, -7.14, 18.85], [-2.55, -2.48, 19.16], [-2.55, -5.79, 19.61], [-7.66, -9.26, 19.62], [-7.66, -4.26, 20.02], [-0.85, -1.27, 20.71], [-9.36, -8.76, 21.17], [-2.55, -5.77, 21.86], [-2.55, -0.77, 22.25], [-7.66, -4.24, 22.27], [-7.66, -7.55, 22.72], [-2.55, -2.89, 23.03], [-0.85, -0.15, 23.51], [-7.66, -5.21, 24.27], [-9.36, -7.96, 24.78], [-7.66, -2.58, 25.14], [-7.66, -9.24, 25.55], [-2.56, -5.8, 25.51], [-2.56, -0.75, 25.96], [-2.58, -3.83, 26.57], [-7.66, -6.43, 27.0], [-7.66, -9.31, 27.95], [-7.67, -4.35, 28.2], [-2.55, -0.93, 28.1], [-2.56, -7.46, 28.51], [-0.85, -2.17, 28.48], [-2.56, -5.22, 29.24], [-5.6, -6.11, 53.81], [-6.73, -4.1, 52.8], [-6.66, -4.09, 50.51], [-5.54, -6.1, 49.1], [-7.83, -6.1, 47.7], [-4.39, -4.09, 45.41], [-5.52, -6.1, 44.4], [-7.84, -6.1, 41.1], [-5.56, -6.1, 40.09], [-5.53, -6.1, 37.8], [-4.41, -4.09, 36.4], [-6.7, -4.1, 34.96], [-6.6, -4.11, 32.66], [-4.34, -4.06, 31.67], [-9.0, -8.12, 53.81], [-3.32, -6.11, 52.8], [-3.26, -6.1, 50.51], [-8.95, -8.1, 49.1], [-4.43, -8.1, 47.7], [-7.8, -6.1, 45.41], [-8.92, -8.1, 44.4], [-4.43, -8.1, 41.1], [-8.96, -8.1, 40.09], [-8.93, -8.1, 37.8], [-7.81, -6.1, 36.4], [-3.29, -6.1, 34.97], [-3.21, -6.05, 32.67], [-7.75, -6.16, 31.69], [-5.6, -2.1, 53.81], [-6.73, -0.09, 52.8], [-6.66, -0.08, 50.51], [-5.54, -2.09, 49.1], [-1.02, -2.09, 47.7], [-4.39, -0.08, 45.41], [-5.52, -2.08, 44.4], [-1.03, -2.08, 41.1], [-5.56, -2.08, 40.09], [-5.53, -2.09, 37.8], [-4.41, -0.08, 36.4], [-6.69, -0.07, 35.0], [-6.65, -0.11, 32.71], [-4.36, -0.07, 31.7], [-2.2, -0.09, 53.81], [-6.73, -8.12, 52.8], [-6.66, -8.11, 50.51], [-2.14, -0.08, 49.1], [-4.43, -0.08, 47.7], [-4.39, -8.1, 45.41], [-2.11, -0.08, 44.4], [-4.43, -0.08, 41.1], [-2.15, -0.08, 40.09], [-2.12, -0.08, 37.8], [-4.41, -8.1, 36.4], [-6.68, -8.12, 35.03], [-6.67, -8.09, 32.75], [-4.38, -8.1, 31.7], [-2.2, -4.1, 53.81], [-3.32, -2.1, 52.8], [-3.26, -2.09, 50.51], [-2.14, -4.09, 49.1], [-4.43, -4.09, 47.7], [-0.99, -2.08, 45.41], [-2.11, -4.09, 44.4], [-4.43, -4.09, 41.1], [-2.15, -4.09, 40.09], [-2.12, -4.09, 37.8], [-1.0, -2.09, 36.4], [-3.29, -2.07, 35.01], [-3.23, -2.12, 32.72], [-0.96, -2.08, 31.7]], "largest_force_eV_per_A": 0.06}, "run_times": ["structure search with the learned potential PET-MAD and D3 (182 atoms): 233 s on 16 vCPUs (AMD EPYC).", "r²SCAN+rVV10 potentials and edges of a bulk crystal in our DFT code, 2 runs (7 to 28 atoms): 9 to 10 s each on 16 vCPUs (AMD EPYC).", "HSE06 band edges of a bulk crystal in our DFT code (28 atoms): 7 s on 60 vCPUs (AMD EPYC).", "HSE06 band edges of a bulk crystal in our DFT code (7 atoms): 10 s on 16 vCPUs (AMD EPYC).", "r²SCAN+rVV10 relaxation of a slab in our DFT code, 3 runs (70 to 182 atoms): 55 to 835 s each on 16 vCPUs (AMD EPYC, Intel Xeon).", "r²SCAN+rVV10 single point of a slab in our DFT code, 3 runs (70 to 182 atoms): 52 to 212 s each on 16 vCPUs (AMD EPYC, Intel Xeon)."]}